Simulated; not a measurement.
{"formula": "Eu(NH3)2Cl2", "space_group": "C2/m", "property": "Bader charges", "method": {"name": "r²SCAN+rVV10, with Bader's analysis of the density", "program": "our DFT code", "known_error": "In our tests on over 100 crystals, our DFT code's and VASP's mean charges of an element differed by 0.01 e in the median, and by about 0.3 e at most, in perchlorates, where our DFT code's match a calculation with all the electrons."}, "notes": ["A Bader charge is not an oxidation state: in a salt it's usually smaller, and in an alloy it also counts how the atoms share the space.", "Our own script averages the atoms' charges, and gives any maximum of the density on a bond between two like atoms of a non-metal or metalloid to those atoms.", "The remaining notes are on the crystal's structure and ground state.", "r²SCAN can make the volume of a compound of divalent Eu 5% too small.", "r²SCAN puts europium's filled 4f states too high, so the real gap may be much wider than r²SCAN's.", "r²SCAN+rVV10 can choose the wrong magnetic order, or give one to a crystal that really has none."], "caution": "The crystal's structure or ground state is in some doubt; see the notes after the results.", "values": {"mean_charges_e": {"Eu": 1.6, "N": -1.22, "H": 0.41, "Cl": -0.8}, "mean_basin_volumes_Å3": {"Eu": 20.6, "N": 19.9, "H": 4.1, "Cl": 36.5}}, "structure": {"cell": {"a": 12.987, "b": 4.271, "c": 5.964, "beta": 94.34}, "sites": [["Eu", "2a", 0, 0, 0], ["N", "4i", 0.1394, 0, 0.3446], ["H", "4i", 0.2119, 0, 0.2899], ["H", "8j", 0.135, 0.1886, 0.448], ["Cl", "4i", 0.3924, 0, 0.2002]], "relaxed_in": "r²SCAN+rVV10", "starting_structure": "a guess, made by putting other elements into another crystal's structure, and relaxing or resizing it with learned potentials"}, "ground_state": {"method": "r²SCAN+rVV10", "program": "our DFT code", "energy_above_hull_meV_per_atom": 0, "magnetic_order": "ferromagnetic", "kind_of_order_is_decided_in_this_method": false}, "notes_on_the_results": {"notes": ["The basins leave out 4% of the cell, where the density is under 0.001 electrons per bohr³.", "The remaining notes are on the crystal's structure and ground state.", "The crystal's relaxation began in space group P-1 with 11 atoms in the primitive cell, and ended within 0.03 Å of the higher symmetry of space group C2/m.", "The magnetic order is undecided, since the lowest states are too close to rank with confidence.", "The gap depends on the order: in r²SCAN+rVV10 and on the same k-points, another state, with opposed spins and no net moment, has a gap that is 0.07 eV wider."]}, "run_times": {"this_property": ["Our DFT code, r²SCAN+rVV10 single point with Bader charges (11 atoms, 288 k-points, spin-polarised): 63 s on 16 vCPUs (Intel Xeon)."]}}